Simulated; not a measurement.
{"formula": "CsNiUSe3", "space_group": "Cmcm", "property": "orbital make-up of the electronic states", "method": {"name": "r²SCAN+rVV10, with Löwdin's projections of the states", "program": "our DFT code", "known_error": "In our tests on 61 crystals, our DFT code and VASP agreed within 0.05 eV on a centre and 1 point on a share nine times in ten, but another choice of orbitals often changes a share by 10 to 60% of itself, and typically moves a centre by 0.1 eV, or by 0.3 for an early metal's d and 0.7 for a metal's p."}, "notes": ["Our DFT code projects the states on free atoms' orbitals, made orthogonal by Löwdin's method, and our own script averages over energy, so counts and shares are approximate.", "A shell's centre is the mean energy of the middle 80% of its filled states, over all its element's atoms, and its marks are the means around their 10% and 90% points. Its count includes its share of the bonds, so a formally empty shell has one too.", "Energies are from the Fermi level, and states are counted down to −12 eV, or −17 for Cs 5p, U 6d and Se 4p. A shell may have gaps between its marks, so its centre is a mean and needn't be a level. Weight in a distant band can pull a mark far out, and the centre too.", "In reality the 5f states of U are much changed by spin–orbit coupling and by correlation, which are left out, so their figures are only a rough guide.", "Densities of states are of both spins, and are converged to about 5%, except beside narrow peaks and in dips. Those at the Fermi level are averaged over about 0.1 eV, so beside a steep edge they take in its tail.", "The empty d shell of Cs isn't projected on, though those of Ca, Sr and Ba are. So the other atoms' figures take in part of that weight, and can read up to about a fifth higher than they would beside one of those three.", "The rest of the states lies in shells that aren't named, such as most elements' outer s, or in no orbital, as between the atoms. Most metals' empty p shells aren't projected on, so their neighbours' counts and shares take in part of that weight.", "The d shell of U is wide enough to take in part of the neighbours' states, so its weight in the filled states and at the Fermi level can be too high.", "These states are calculated without spin–orbit coupling, which would split Cs 5p and Se 4p.", "The remaining notes are on the crystal's structure and ground state.", "A partly filled 5f shell has several states in r²SCAN, and a calculation can end in one that is up to 0.1 eV per atom above the lowest, with another gap and another ranking of the magnetic orders.", "The ground state's moments on uranium are the spins alone, without the orbital moments that spin–orbit coupling brings. The real moments on uranium, and their order, may be quite different, or they may vanish.", "r²SCAN puts the filled 5f levels of uranium too high and the empty ones too low, which can close a gap, and then makes its magnetic order unreliable.", "Without a U, r²SCAN+rVV10 can turn an insulating sulfide or selenide with moments into a metal, as r²SCAN did GaV₄S₈ in our tests, though most such metals had no gap in HSE06 either.", "r²SCAN+rVV10 can give a metal moments that are too large, or that the real one lacks, and can choose the wrong order."], "caution": "The crystal's structure or ground state is in some doubt; see the notes after the results.", "values": {"filled_shells": {"Cs 5p": {"electrons_per_atom": 6.0, "centre_eV": -9.01, "lower_mark_eV": -9.4, "upper_mark_eV": -8.7}, "Ni 3d": {"electrons_per_atom": 8.8, "centre_eV": -1.68, "lower_mark_eV": -3.6, "upper_mark_eV": -0.5}, "U 6d": {"electrons_per_atom": 2.6, "centre_eV": null, "lower_mark_eV": null, "upper_mark_eV": -1.2}, "U 5f": {"electrons_per_atom": 3.0, "centre_eV": -0.78, "lower_mark_eV": -2.8, "upper_mark_eV": -0.2}, "Se 4p": {"electrons_per_atom": 4.6, "centre_eV": -3.2, "lower_mark_eV": -4.7, "upper_mark_eV": -1.4}}, "states_at_the_fermi_level_per_eV_per_atom": 0.32, "mean_states_per_eV_per_atom_in_ranges_from_the_fermi_level": {"−1.5 to 0 eV": 1.03, "−0.3 to 0 eV": 0.59, "0 to 0.3 eV": 0.29, "0 to 1.5 eV": 0.54}, "shares_at_the_fermi_level_percent": {"U 5f": 50, "Ni 3d": 31, "Se 4p": 11, "U 6d": 5, "the rest": 3}, "states_at_the_fermi_level_per_eV_per_atom_of_its_element": {"Ni 3d": 0.59, "U 6d": 0.1, "U 5f": 0.98, "Se 4p": 0.074}}, "structure": {"cell": {"a": 4.025, "b": 15.772, "c": 10.656}, "sites": [["Cs", "4c", 0, 0.2609, 0.25], ["Ni", "4c", 0, 0.5336, 0.25], ["U", "4a", 0, 0, 0], ["Se", "4c", 0, 0.9484, 0.25], ["Se", "8f", 0, 0.3812, 0.5632]], "relaxed_in": "r²SCAN+rVV10", "starting_structure": "a guess, made by putting other elements into another crystal's structure, and relaxing or resizing it with learned potentials"}, "ground_state": {"method": "r²SCAN+rVV10", "program": "our DFT code", "energy_above_hull_meV_per_atom": 0, "magnetic_order": "ferrimagnetic", "kind_of_order_is_decided_in_this_method": false}, "notes_on_the_results": {"notes": ["Part of U 6d lies far down, among the s bands, which pull its lower mark down to −13.2 eV, and can pull its centre too, which comes out at −4.49 eV, so neither is given as a value.", "Within 1.5 eV of the Fermi level the density of states, per eV and atom and averaged over about 0.1 eV, is highest (1.48) at −0.90 eV. It stays above half of that from −1.13 to −0.23 eV. Within 1.5 eV of the Fermi level it is lowest (0.29) at +0.20 eV.", "The remaining notes are on the crystal's structure and ground state.", "The magnetic order is undecided, since the lowest states are too close to rank with confidence."]}, "run_times": {"this_property": ["Our DFT code, r²SCAN+rVV10 single point with density of states (12 atoms, 324 k-points, 2,023-point k-mesh for the density of states, spin-polarised): 4.9 min on 16 vCPUs (Intel Xeon)."]}}